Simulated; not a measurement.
{"title": "Diffusion of Rh through NbO-type WN, as an interstitial", "series": ["Guests in NbO-type WN, between the sites", "Rh in conducting nitrides, between the sites"], "method": "Plane-wave PAW DFT in our DFT code, in a neutral periodic cell of the ideal crystal, of fixed size, at 0 K, with no zero-point energy or spin–orbit coupling. The learned potentials PET-MAD-S 1.6 and PET-OMat-S 1.0 proposed starting structures, and give none of the values. r²SCAN relaxed them with quicker settings: a 2×2×2 k-mesh, a smearing of 0.2 eV, coarser grids, larger cores for a host's late metals, and plane waves that fade out around 390 eV. r²SCAN's energies are single points at those structures, on a 6×6×6 mesh (interpolated from a coarser one) with that cutoff at 510 eV and a search for lower electronic and magnetic states, and are extrapolated from a smearing of 0.1 eV to none. PBEsol, RPBE and optB86b-vdW gave single points on the coarse mesh, with spin only where r²SCAN has moments and with those structures stretched to each one's own lattice, and take r²SCAN's correction for the mesh.", "search": "As the barrier was high, each potential first led a narrow search of its own. Since a low form had been set aside, a wider search let a displaced atom go about 5.8 Å from the guest, in place of 4.7. That one isn't kept. In the one that is, the potential found 62 forms and tried 222 paths between them. Over all the searches, r²SCAN made 82 relaxations, screened the saddles that could matter by single points, and made 52 climbing-image elastic bands, from bent starts. No saddle's vibrations were calculated. The search lets the guest push out a host atom that stays near, but adds no other defect to the ideal crystal. This is diffusion through the perfect lattice, while in a real film grain boundaries are often much faster.", "definitions": "The migration barrier is the highest saddle of the lowest path found on which the guest can travel without end, over the defect's lowest form. The highest saddle over the guest's own element is the solution energy plus the barrier. The guest comes from face-centred cubic Rh. A relaxation volume is by how much the defect would swell a free crystal, and directions are on the conventional cell's three axes.", "known_errors": "Interstitials' barriers in compounds haven't been checked against measurements. In tests, a final mesh 1.6 times as dense moved 9 barriers by 0.01 eV on average (0.4% of their size, and 0.03 eV at most), and 21 vacancies' formation energies by 0.03 eV on average (1.4% of their size, and 0.13 eV at most). Cells of twice the size moved 14 barriers by 0.09 eV on average (3.0% of their size, and 0.39 eV at most), and 12 vacancies' formation energies by 0.07 eV on average (2.3% of their size, and 0.29 eV at most). VASP in our DFT code's place moved 7 barriers by 0.01 eV on average (0.3% of their size, and 0.02 eV at most), and 4 vacancies' formation energies by 0.01 eV on average (0.3% of their size, and 0.02 eV at most). The search can miss a lower path or form. Of 53 routes that a test searched again, twice as hard and with other potentials, 4 ended with a saddle or a resting form over 0.1 eV lower, and 2 with one that much higher, by up to 23% of the barrier. ", "host": {"name": "NbO-type WN", "structure": "NbO type, which is rock salt with ordered vacancies on a quarter of both sites", "space_group": "Pm-3m (221)", "r²SCAN lattice constants, Å": [4.101, 4.101, 4.101], "r²SCAN bulk modulus, GPa": 371, "supercell": "96 sites, at least 11.6 Å from their images", "formation energy, eV per atom": {"r²SCAN": -0.48, "PBEsol": -0.55, "RPBE": -0.24, "optB86b-vdW": -0.54}, "r²SCAN mean Bader charges, e": {"W": 1.51, "N": -1.51}, "r²SCAN chemical potentials, in eV from the pure elements'": {"W-rich": {"W": 0.0, "N": -0.96}, "N-rich": {"W": -0.96, "N": 0.0}}}, "values": {"migration barrier, eV": {"r²SCAN": 4.92, "PBEsol": 4.83, "RPBE": 4.44, "optB86b-vdW": 4.67}, "solution energy, eV": {"r²SCAN": 2.38, "PBEsol": 2.38, "RPBE": 2.62, "optB86b-vdW": 2.42}, "highest saddle over the guest's own element, eV": {"r²SCAN": 7.3, "PBEsol": 7.21, "RPBE": 7.06, "optB86b-vdW": 7.09}, "directions": "That barrier is for travel in all three dimensions.", "agreement": "r²SCAN, PBEsol, RPBE and optB86b-vdW put the migration barrier from 4.44 to 4.92 eV, a spread of 10% of r²SCAN's value."}, "rates": {"about": "Each is log₁₀ of a rate in s⁻¹, as ν exp(−E/kT) with that functional's energy. ν is 2.9 THz, the frequency in a sine-shaped well of the limiting hop's r²SCAN height, length and mass. That leaves out the entropy and the number of equivalent hops, which can add two or more decades, and an error of 0.1 eV is 0.75 decades at 400 °C.", "one interstitial's passages over the highest saddle": {"100 °C": {"r²SCAN": -53.9, "PBEsol": -52.8, "RPBE": -47.4, "optB86b-vdW": -50.7}, "400 °C": {"r²SCAN": -24.3, "PBEsol": -23.7, "RPBE": -20.7, "optB86b-vdW": -22.5}, "800 °C": {"r²SCAN": -10.6, "PBEsol": -10.2, "RPBE": -8.4, "optB86b-vdW": -9.5}}}, "the lowest form, in r²SCAN": {"form": "The guest lies off the sites, 2.05 Å from the nearest.", "guest's nearest atoms' distances, Å": {"N": [2.07, 2.07, 2.07, 2.07, 2.07, 2.07]}, "guest's Bader charge, e": 0.91, "guest's Bader volume, Å³": 10.3, "guest's moment, μB": 0.0, "relaxation volume, Å³": 10.3, "atoms around the guest (x y z from it, Å)": "N 0.00 2.07 -0.01; N 2.07 0.00 0.01; N -2.07 0.00 0.01; N 0.00 -2.07 -0.01; N 0.00 0.00 -2.07; N 0.00 0.00 2.07; W 2.07 0.00 -2.11; W 0.00 -2.07 2.11; W 0.00 2.07 2.11; W -2.07 0.00 -2.11; W -2.11 2.11 0.00; W 2.11 2.12 0.00; W -2.12 -2.11 0.00; W 2.12 -2.12 0.00; W 2.15 0.00 2.12; W 0.00 2.15 -2.12; W 0.00 -2.15 -2.12; W -2.15 0.00 2.12"}, "the highest saddle, in r²SCAN": {"on a hop in which": "the guest moves 3.09 Å", "guest's nearest atoms' distances, Å": {"N": [2.07], "W": [2.4, 2.4, 2.61, 2.62]}, "guest's Bader charge, e": -0.26, "guest's Bader volume, Å³": 15.5, "guest's moment, μB": 0.0, "relaxation volume, Å³": 18.5, "atoms around the guest (x y z from it, Å)": "N -1.46 0.00 1.47; W 0.51 -2.29 -0.51; W 0.51 2.29 -0.50; W 0.39 0.00 -2.58; W 2.59 0.00 -0.38; N -1.55 -2.15 -0.51; N -1.55 2.15 -0.51; N 0.51 -2.15 1.55; N 0.51 2.16 1.55; W -1.58 1.87 1.59; W -1.58 -1.87 1.59; N -1.55 0.00 -2.59; N 2.59 0.00 1.56; N 2.54 -2.07 -0.51; N 0.51 -2.07 -2.54; N 2.54 2.07 -0.51; N 0.51 2.07 -2.54"}, "path": {"about": "Energies here are r²SCAN's with the quicker settings, over form A, which is the lowest with the final ones. These hops can be repeated without end, and each round advances the guest by 2.37 Å along [1 1 -1] on average.", "forms": {"A": {"energy, eV": 0.0, "form": "The guest lies off the sites, 2.05 Å from the nearest."}, "B": {"energy, eV": 0.56, "form": "The guest is on a site of W, 0.06 Å from its centre. An atom of W (3.2 Å from the guest) lies off the sites, 2.12 Å from an atom of N."}, "C": {"energy, eV": 1.23, "form": "The guest is on a site of W, 0.32 Å from its centre. Empty or shared site: N (2.0 Å from the guest). An atom of N (2.5 Å from the guest) lies off the sites, 2.05 Å from an atom of W. An atom of W (2.6 Å from the guest) lies off the sites, 2.09 Å from an atom of N."}, "D": {"energy, eV": 2.83, "form": "The guest is on a site of W, 0.18 Å from its centre. Empty or shared sites: N (2.0 Å from the guest), W (3.0 Å from the guest). An atom of N (2.3 Å from the guest) lies off the sites, 2.07 Å from an atom of W. An atom of W (2.7 Å from the guest) lies off the sites, 2.1 Å from an atom of N. An atom of W (2.7 Å from the guest) lies off the sites, 2.1 Å from an atom of N."}, "E": {"energy, eV": 3.38, "form": "The guest is on a site of W, 0.18 Å from its centre. Empty or shared site: W (3.0 Å from the guest). An atom of W (3.0 Å from the guest) lies off the sites, 1.89 Å from an atom of N. An atom of W (3.0 Å from the guest) lies off the sites, 1.9 Å from an atom of N."}}, "hops": [{"from": "B", "to": "C", "in which": "an atom of N moves 3.04 Å", "top, eV": 4.0}, {"from": "C", "to": "D", "in which": "an atom of W moves 2.65 Å", "top, eV": 5.0}, {"from": "D", "to": "E", "in which": "an atom of N moves 2.88 Å", "top, eV": 4.99}, {"from": "E", "to": "E", "in which": "the guest moves 3.09 Å", "top, eV": 5.12}, {"from": "E", "to": "D", "in which": "an atom of N moves 2.88 Å", "top, eV": 4.99}, {"from": "D", "to": "C", "in which": "an atom of W moves 2.65 Å", "top, eV": 5.0}, {"from": "C", "to": "B", "in which": "an atom of N moves 3.04 Å", "top, eV": 4.0}]}, "run_times": ["r²SCAN relaxation of the perfect supercell, in our DFT code (96 atoms): 46 s on 16 vCPUs (AMD EPYC).", "r²SCAN single points at the full cutoff, on the fine mesh with a search for lower electronic states, and on the coarse mesh, in our DFT code (96 atoms): 579 s on 16 vCPUs (AMD EPYC).", "single points in PBEsol, RPBE, optB86b-vdW, in our DFT code (96 atoms): 85 s on 8 vCPUs (AMD EPYC).", "relaxations of a reference crystal or molecule in each functional, in our DFT code, 8 runs (1 to 6 atoms): 7 to 14 s each on 8 vCPUs (AMD EPYC).", "a search for forms and paths with the learned potential PET-OMat-S 1.0, which only proposes structures, 2 runs (97 atoms): 1,589 to 1,862 s each on 8 vCPUs (AMD EPYC, Intel Xeon).", "a stretch of the search for the lowest path, which is many r²SCAN relaxations and elastic bands, in our DFT code, 3 runs (97 atoms): 381 to 525 s each on one H100.", "a search for forms and paths with the learned potential PET-MAD-S 1.6, which only proposes structures (97 atoms): 6,976 s on 8 vCPUs (AMD EPYC).", "r²SCAN single points at the full cutoff, on the fine mesh with a search for lower electronic states, and on the coarse mesh, in our DFT code, 5 runs (97 atoms): 35 to 48 s each on one H100.", "single points in PBEsol, RPBE, optB86b-vdW, in our DFT code (97 atoms): 48 s on one H100."]}